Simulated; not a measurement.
{"formula": "GeIr2Se5", "space_group": "P2/m", "property": "Seebeck coefficient against doping and temperature", "of": {"carriers": "electrons"}, "method": {"name": "Boltzmann equation at a constant relaxation time, on HSE06's bands with spin–orbit coupling, as our own script fitted them to its levels and r²SCAN's", "program": "The DFT code and BoltzTraP2 26.3.1", "known_error": "In our tests on 16 doped crystals with gaps under 1 eV in r²SCAN, it missed 66 measured coefficients by 20 μV/K in the median, and nine in ten by under 70. Our checks add no k-points between the lines that a note describes, so a value can occasionally be off by several times what they show, above all where many bands cross near an edge, as in a supercell."}, "notes": ["Each mass is that of one parabolic band with as many electrons and the same conductivity or Seebeck coefficient. Those are of the electrons alone, and count the undoped crystal's own among them.", "While one sign of carrier conducts, the coefficient depends on how the relaxation time changes with energy, and not on its length. The second set of values has scattering in proportion to the density of states, which in doped crystals missed measurements by more, nearly always falling short, and sometimes had the wrong sign.", "The highest power factor is sought among the dopings of 10¹⁷ to 10²¹ per cm³ that give the coefficient the carriers' own sign, and leave the Fermi level within 0.5 eV of the gap.", "Doping only moves the Fermi level in the static crystal's bands, which is crude at 10²¹ per cm³. Phonon drag and polarons are left out, and whether the crystal can be so doped or so heated isn't calculated."], "caution": "Some of these results are doubtful; see the notes after them.", "values": {"net_doping_per_cm3": [1e+18, 1e+19, 1e+20, 1e+21], "seebeck_coefficient_microvolt_per_K": {"300 K": [-538, -340, -148, -44], "600 K": [-611, -413, -218, -76], "900 K": [-651, -463, -268, -102]}, "seebeck_coefficient_with_scattering_by_density_of_states_microvolt_per_K": {"300 K": [-513, -317, -136, -6], "600 K": [-583, -385, -189, -19], "900 K": [-615, -420, -222, -39]}, "seebeck_coefficient_by_axis_microvolt_per_K": {"best conducting": {"300 K": [-538, -340, -148, -47], "600 K": [-611, -412, -218, -76], "900 K": [-652, -461, -266, -97]}, "second": {"300 K": [-545, -347, -154, -38], "600 K": [-615, -417, -221, -73], "900 K": [-656, -465, -270, -105]}, "third": {"300 K": [-465, -268, -81, null], "600 K": [-553, -356, -172, null], "900 K": [-533, -477, -302, -241]}}, "conductivity_over_relaxation_time_1e18_per_ohm_m_s": {"300 K": [0.023, 0.23, 2.2, 19], "600 K": [0.021, 0.21, 2.1, 18], "900 K": [0.02, 0.2, 1.9, 16]}, "conductivity_over_relaxation_time_by_axis_1e18_per_ohm_m_s": {"best conducting": {"300 K": [0.047, 0.46, 4.5, 38], "600 K": [0.043, 0.43, 4.2, 36], "900 K": [0.04, 0.39, 3.9, 32]}, "second": {"300 K": [0.021, 0.21, 2.1, 19], "600 K": [0.02, 0.2, 2.0, 17], "900 K": [0.019, 0.19, 1.9, 16]}, "third": {"300 K": [0.002, 0.019, 0.12, null], "600 K": [0.0011, 0.011, 0.086, null], "900 K": [0.00095, 0.0086, 0.08, 0.86]}}, "undoped_seebeck_coefficient_microvolt_per_K": {"600 K": -306, "900 K": -246}, "undoped_seebeck_coefficient_with_scattering_by_density_of_states_microvolt_per_K": {"600 K": -847, "900 K": -597}, "undoped_seebeck_coefficient_by_axis_microvolt_per_K": {"best conducting": {"600 K": -470, "900 K": -342}, "second": {"600 K": -495, "900 K": -350}, "third": {"600 K": 1066, "900 K": 731}}, "undoped_conductivity_over_relaxation_time_1e18_per_ohm_m_s": {"600 K": 2.8e-05, "900 K": 0.003}, "undoped_conductivity_over_relaxation_time_by_axis_1e18_per_ohm_m_s": {"best conducting": {"600 K": 5e-05, "900 K": 0.0056}, "second": {"600 K": 2.4e-05, "900 K": 0.0027}, "third": {"600 K": 9.3e-06, "900 K": 0.00083}}, "undoped_carriers_of_each_sign_per_cm3": {"600 K": 830000000000000.0, "900 K": 1e+17}, "fermi_level_above_the_conduction_band_bottom_eV": {"300 K": [-0.1, -0.04, 0.04, 0.27], "600 K": [-0.25, -0.13, 0.0, 0.25], "900 K": [-0.42, -0.24, -0.05, 0.22]}, "conductivity_mass_in_electron_masses": {"300 K": [1.2, 1.2, 1.3, 1.5], "600 K": [1.3, 1.3, 1.3, 1.6], "900 K": [1.4, 1.4, 1.5, 1.7]}, "seebeck_mass_in_electron_masses": {"300 K": [1.4, 1.4, 1.3, 1.5], "600 K": [1.2, 1.2, 1.2, 1.3], "900 K": [1.2, 1.2, 1.2, 1.2]}, "highest_power_factor_over_relaxation_time_1e10_W_per_m_K2_s": {"300 K": 5.0, "600 K": 11, "900 K": 19}, "doping_at_that_power_factor_per_cm3": {"300 K": 8e+19, "600 K": 2e+20, "900 K": 5e+20}, "seebeck_coefficient_at_that_power_factor_microvolt_per_K": {"300 K": -164, "600 K": -150, "900 K": -148}, "gap_of_these_bands_eV": 1.3}, "structure": {"cell": {"a": 7.665, "b": 3.703, "c": 12.342, "beta": 102.93}, "sites": [["Ge", "2m", 0.1674, 0, 0.3343], ["Ir", "2m", 0.2545, 0, 0.1553], ["Ir", "2n", 0.248, 0.5, 0.844], ["Se", "2m", 0.1626, 0, 0.7049], ["Se", "2m", 0.3357, 0, 0.9733], ["Se", "2n", 0.0459, 0.5, 0.1067], ["Se", "2n", 0.2415, 0.5, 0.4586], ["Se", "2n", 0.4719, 0.5, 0.2308]], "relaxed_in": "r²SCAN+rVV10", "starting_structure": "a guess, made by putting other elements into another crystal's structure, and relaxing or resizing it with learned potentials"}, "ground_state": {"method": "r²SCAN+rVV10", "program": "dft", "energy_above_hull_meV_per_atom": 0, "magnetic_order": "none"}, "notes_on_the_results": {"notes": ["The bands are r²SCAN's, corrected by a fit to HSE06's own levels at 50 k-points. Near the edges the fit misses a point that is left out of it by about 7 meV, on average.", "The bands have a gap of 1.30 eV, against a gap of 0.81 eV in r²SCAN with spin–orbit coupling.", "The sums count the calculated bands' states within 1.2 eV of the band edges, with BoltzTraP2's limit on the Fermi function's argument (fd._FD_XMAX) set to 60. For the second set, our script finds the mean squared velocity at each energy in bins of 0.005 meV, on up to eight randomly shifted k-meshes.", "BoltzTraP2 interpolated the bands from 1,057 k-points that symmetry leaves distinct, and misses further points near the edges by about 1 meV. The crystal's lattice planes lie up to 12.0 Å apart, so each k-point near a band edge was put on a line of 16 across the zone, at right angles to those planes. As a check, the sums were repeated with lines of half as many, and with a Fourier series that is smoother from one line to the next, each time with other random shifts. That changes the given tables of Seebeck coefficients and conductivities by 2% or less, with a coefficient's size taken as at least 86 μV/K and at most 500. The values along an axis are null wherever it conducts under 2% as well as the best, since the fit's errors of a few meV can exceed the bands' own dispersion along it.", "The undoped crystal's own electrons and holes change the coefficient by 10 μV/K or more up to 10¹⁸ per cm³ at 900 K, and the second set's often at heavier doping and lower temperature too. Those values hang on the gap, and on giving electrons and holes the same relaxation time.", "The undoped values hang on the gap, and the coefficient above all on the assumption that electrons and holes have the same relaxation time. At 600 K they hold only for a perfect crystal, since a real one's defects can outnumber so few carriers. At 300 K so few carriers cross the gap that they aren't given.", "The values without an axis are for grains of all orientations side by side. In so low a symmetry the axes are the conductivity's principal ones, which are found anew at each doping and temperature. It can conduct under 5% as well along the third as it does at best, so the coefficient there is of little use, and a few carriers of the other sign can set it.", "The remaining notes are on the crystal's structure and ground state.", "At its size, the gap in r²SCAN+rVV10 is typically 20 to 40% too narrow, by our tests, and can be under half the real one."]}, "run_times": {"this_property": ["r²SCAN single point (16 atoms, 30 k-points): 17 s on 4 vCPUs (AMD EPYC).", "r²SCAN single point (16 atoms, 120 k-points): 12 s on 16 vCPUs (AMD EPYC).", "r²SCAN single point with band energies, 2 runs (16 atoms, 70 k-points): 15 s (bands at 45 k-points) and 24 s (bands at 130 k-points) on 16 vCPUs (AMD EPYC).", "r²SCAN+SOC single point with band energies, 9 runs (16 atoms, 60 k-points): from 19 s (bands at 8 k-points) to 1.8 min (bands at 49 k-points) on 16 vCPUs, summing to 8.1 min.", "Gaussian-process model of a hybrid's correction to the bands, 4 runs: 1 to 3 s each on 4 vCPUs (AMD EPYC), summing to 8 s.", "HSE06+SOC single point with band energies, 7 runs (16 atoms, 18 k-points, bands at 6 k-points, light settings): 96 s to 3.1 min each on 32 vCPUs (Intel Xeon), summing to 16 min.", "r²SCAN+SOC single point with band energies, 14 runs (16 atoms, 60 k-points): from 90 s (bands at 62 k-points) to 5.2 min (bands at 61 k-points) on 16 vCPUs (Intel Xeon), summing to 42 min.", "BoltzTraP2, band interpolation and Boltzmann transport, 3 runs (16 atoms, 12 bands): from 9 s (537 irreducible k-points) to 25 s (1,057 irreducible k-points) on 4 vCPUs (AMD EPYC), summing to 57 s.", "Together these used 22 vCPU-hours."]}}